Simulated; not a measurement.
{"material": "P6₃/mmc Al₅C₃N(0001) on P4mm PbTiO₃(100)", "family": "junctions of semiconductors and insulators", "design": {"substrate": "PbTiO3", "film": "Al5C3N", "fit": 1}, "method": "One abrupt interface between two stoichiometric slabs in vacuum, at 0 K, with the film strained to the substrate. Indices are on the axes of each space group's standard setting. Each crystal was relaxed beforehand in r²SCAN+rVV10 in VASP. The learned potential PET-MAD ranked its faces and endings, and with D3 chose the arrangement, and but for magnetic metals and some other magnets set the film's thinning and inner displacements and each slab's far face, which DFT holds as they are. r²SCAN+rVV10 in our DFT code (PAW, 480 eV, dipole correction) relaxed up to 6 Å on each side of the interface, and the same atoms of each slab alone, for up to three pairs of endings. The values are those of the pair with the highest work of separation less the cost of its two cuts, which is the potential's less what the bare slabs gain in DFT. Band edges are those of the unstrained bulk crystals in HSE06, plus any spin–orbit shift from r²SCAN in VASP, lined up by the atoms' potentials in each slab's middle, and followed to the interface along any field there.", "check_against_measurements": {"summary": "The valence offsets were compared with published measurements on 103 pairs, whatever face was measured, and the conduction offsets on 40, many of them derived from measured gaps. They were 0.91 and 0.93 eV off (root mean square). Half of the valence offsets were within 0.38 eV, but 19 missed by over 1 eV, and the worst by 3.9 eV. Sorted afterwards, those with a face that is said to be made neutral by a partly filled plane, or with a warning of a field, did no better than predicting no change, and those with a gap of over 6 eV were about 1.2 eV off. The work and the dipole are unchecked. About a fifth of the library was added after this comparison: most of its magnets, ordered alloys and semimetals, every crystal of over 24 atoms, and those with Pr, Nd or a noble gas.", "properties": {"valence offset": {"bar": "missed, with a mean error in a change of 0.92 eV, against a bar of 0.35 and 1.76 for predicting no change", "least_change_taken_as_resolved": "0.95 eV"}, "conduction offset": {"bar": "missed, with a mean error in a change of 0.70 eV, against a bar of 0.35 and 1.42 for predicting no change", "least_change_taken_as_resolved": "0.95 eV"}}}, "warnings": ["Nothing tests how far the two crystals would react in time, or whether this interface could be grown. Other faces, endings or oxygen contents can give very different values."], "caution": "Some of these results are doubtful; see the notes after them.", "substrate": {"formula": "PbTiO3", "space_group": "P4mm", "lattice_lengths_A": [3.895, 3.895, 4.133], "face": "(100)", "cells_in_the_ending": 1, "outer_planes_before_relaxing": "TiO₂, PbO at 1.9 Å", "on_the_relaxed_bare_face": "each element's outermost atom lies at a depth of 0.0 Å for O, 0.2 Å for Ti and 1.8 Å for Pb", "hse06_gap_eV": 2.86, "r2scan_rvv10_gap_without_spin_orbit_coupling_eV": 2.0, "spin_orbit_coupling_included": true, "bare_ionisation_energy_eV": 6.13, "bare_electron_affinity_eV": 3.27}, "film": {"formula": "Al5C3N", "space_group": "P6_3/mmc", "lattice_lengths_A": [3.322, 3.322, 20.757], "face": "(0001)", "cells_in_the_ending": 1, "outer_planes_before_relaxing": "AlC, Al at 2.2 Å", "on_the_relaxed_bare_face": "each element's outermost atom lies at a depth of 0.0 Å for Al, 0.2 Å for C and 8.3 Å for N", "note": "The lattice lengths are the unstrained crystal's, and the bare levels the strained film's.", "hse06_gap_eV": 2.3, "r2scan_rvv10_gap_without_spin_orbit_coupling_eV": 1.8, "spin_orbit_coupling_included": false, "bare_ionisation_energy_eV": 4.97, "bare_electron_affinity_eV": 2.67}, "fit": "5 cells of Al₅C₃N(0001) on 3 of PbTiO₃(100), with [1-100] along [011], in 48.3 Å² and 165 atoms; the film is strained by +4.1% and −3.0% in the plane and −0.2% along its normal", "values": {"valence_offset_eV": 1.28, "conduction_offset_eV": 0.72, "work_of_separation_J_per_m2": 1.78, "shortest_distance_across_A": 1.88, "interface_dipole_eV": 0.12, "alignment": "staggered (type II), with the lower conduction edge in PbTiO₃ and the higher valence edge in Al₅C₃N"}, "standard_errors": {}, "definitions": {"valence_offset_eV": "The film's valence edge less the substrate's.", "conduction_offset_eV": "The film's conduction edge less the substrate's.", "work_of_separation_J_per_m2": "The energy to part the interface into two relaxed slabs, with the film still strained.", "shortest_distance_across_A": "The shortest distance between an atom of the substrate and one of the film.", "interface_dipole_eV": "How far joining raises the film's levels against the substrate's, from where a common vacuum level puts them."}, "search": ["the learned potential PET-MAD, with D3's dispersion, relaxed 64 placings of 4 pairs of endings, and has a work of separation of 1.72 J/m² for this one", "PbTiO₃ ends, before relaxing and in one cell of its face, in TiO₂, PbO at 1.9 Å", "Al₅C₃N ends, before relaxing and in one cell of its face, in AlC, Al at 2.2 Å"], "other_endings": ["in the same DFT with Al₅C₃N ending in AlN, AlC at 2.1 Å, which ranks 0.39 J/m² behind: valence offset +1.69 eV, conduction offset +1.13 eV, dipole +0.84 eV and work of separation 1.39 J/m², with a bare ionisation energy of 5.29 eV for Al₅C₃N and Al–O nearest across (its joined cell's furthest atom, of O, moved 0.57 Å; less sure, for a field in a slab and the start of a reaction or of mixing)", "in the same DFT with PbTiO₃ ending in PbO, TiO₂ at 1.9 Å, which ranks 0.94 J/m² behind: valence offset +1.05 eV, conduction offset +0.49 eV, dipole +0.89 eV and work of separation 0.84 J/m², with a bare ionisation energy of 5.13 eV for PbTiO₃ and Al–O nearest across (its joined cell's furthest atom, of Al, moved 0.38 Å)"], "bonding": "shortest distance across 1.88 Å (Al–O, the film's atom first); contacts within 1.17 times their covalent radii and 0.7 Å of both atoms' shortest: Al–O 10.4 per nm² at 1.88–1.99 Å, C–Ti 6.2 per nm² at 2.16–2.34 Å", "structure": {"cell_A": [[3.895, 4.133, 0.0], [-7.791, 4.133, 0.0], [0.0, 0.0, 51.84]], "symbols": "Pb O Ti O O Pb O Ti O O Pb O Ti O O Pb O Ti O O Pb O Ti O O Pb O Ti O O Pb O Ti O O Pb O Ti O O Pb O Ti O O Pb O Ti O O Pb O Ti O O Pb O Ti O O Pb O Ti O O Pb O Ti O O Pb O Ti O O Al N Al C Al C Al C Al Al N Al C Al C Al C Al Al N Al C Al C Al C Al Al N Al C Al C Al C Al Al N Al C Al C Al C Al Al N Al C Al C Al C Al Al N Al C Al C Al C Al Al N Al C Al C Al C Al Al N Al C Al C Al C Al Al N Al C Al C Al C Al", "substrate_atoms": 75, "positions_from_the_learned_potential_A": [[-3.89, 3.96, 6.76], [-1.95, 6.71, 6.75], [-1.94, 6.35, 8.6], [-1.95, 4.57, 8.61], [-3.9, 6.71, 8.63], [-3.89, 4.12, 10.63], [-1.95, 6.69, 10.61], [-1.95, 6.36, 12.54], [-1.95, 4.58, 12.54], [-3.9, 6.68, 12.54], [-3.9, 4.15, 14.49], [-1.95, 6.68, 14.49], [-1.95, 6.36, 16.43], [-1.95, 4.58, 16.43], [-3.9, 6.68, 16.43], [-3.9, 4.15, 18.38], [-1.95, 6.68, 18.38], [-1.95, 6.38, 20.31], [-1.92, 4.58, 20.34], [-3.86, 6.66, 20.32], [-4.02, 4.2, 22.31], [-1.78, 6.59, 22.32], [-1.7, 6.01, 24.32], [-1.5, 4.22, 24.29], [-3.48, 6.44, 24.42], [-3.89, 8.09, 6.76], [1.95, 2.58, 6.75], [1.95, 2.21, 8.6], [-5.85, 4.57, 8.61], [-0.0, 2.58, 8.63], [-3.89, 8.25, 10.63], [1.94, 2.56, 10.61], [1.95, 2.23, 12.54], [-5.84, 4.58, 12.54], [0.0, 2.54, 12.54], [0.0, 0.02, 14.49], [1.95, 2.54, 14.49], [1.95, 2.23, 16.43], [-5.84, 4.58, 16.43], [0.0, 2.54, 16.43], [0.0, 0.02, 18.38], [1.95, 2.54, 18.38], [2.0, 2.25, 20.35], [-5.82, 4.6, 20.39], [-0.02, 2.53, 20.41], [-7.62, 4.05, 22.58], [2.1, 2.63, 22.28], [1.55, 2.56, 24.17], [-5.95, 4.96, 24.45], [-0.14, 2.36, 23.67], [0.01, 3.96, 6.76], [-1.95, 2.58, 6.75], [-1.94, 2.21, 8.6], [1.94, 4.57, 8.61], [-3.9, 2.58, 8.63], [0.01, 4.12, 10.63], [-1.95, 2.56, 10.61], [-1.95, 2.23, 12.54], [1.95, 4.58, 12.54], [-3.9, 2.54, 12.54], [-0.0, 4.15, 14.49], [-1.95, 2.54, 14.49], [-1.95, 2.23, 16.43], [1.95, 4.58, 16.43], [-3.9, 2.54, 16.43], [-0.0, 4.15, 18.38], [-1.95, 2.54, 18.38], [-1.97, 2.22, 20.3], [1.9, 4.57, 20.3], [-3.92, 2.56, 20.23], [-0.02, 4.26, 21.98], [-2.25, 2.49, 22.23], [-2.01, 2.27, 24.13], [2.1, 4.55, 24.27], [-3.89, 2.83, 24.33], [-2.13, 2.35, 44.95], [2.28, 4.59, 45.09], [2.28, 4.59, 43.07], [-2.12, 2.33, 42.75], [-2.13, 2.36, 40.84], [2.3, 4.51, 39.85], [-0.29, 1.72, 38.86], [-0.3, 1.75, 36.94], [2.31, 4.45, 36.65], [-0.3, 1.75, 34.67], [2.31, 4.45, 34.67], [2.31, 4.45, 32.69], [-0.29, 1.75, 32.4], [-0.3, 1.77, 30.48], [2.26, 4.53, 29.49], [-2.11, 2.37, 28.41], [-2.08, 2.34, 26.42], [2.33, 4.55, 26.18], [-4.46, 4.83, 44.95], [-3.95, 2.94, 45.09], [-3.95, 2.94, 43.07], [-4.46, 4.81, 42.75], [-4.46, 4.84, 40.84], [-3.93, 2.86, 39.85], [-2.62, 4.2, 38.86], [-2.63, 4.23, 36.94], [-3.92, 2.8, 36.65], [-2.63, 4.23, 34.67], [-3.92, 2.8, 34.67], [-3.92, 2.8, 32.69], [-2.63, 4.23, 32.4], [-2.59, 4.19, 30.47], [-3.92, 2.84, 29.49], [-4.46, 4.83, 28.65], [-4.43, 4.78, 26.81], [-3.92, 3.06, 26.2], [-1.35, 5.65, 44.95], [-0.84, 3.76, 45.09], [-0.83, 3.77, 43.07], [-1.34, 5.64, 42.75], [-1.35, 5.67, 40.84], [-0.82, 3.69, 39.85], [0.49, 5.02, 38.86], [0.48, 5.06, 36.94], [-0.8, 3.63, 36.65], [0.48, 5.05, 34.67], [-0.8, 3.63, 34.67], [-0.8, 3.62, 32.69], [0.48, 5.05, 32.4], [0.49, 5.04, 30.45], [-0.81, 3.7, 29.4], [-1.39, 5.74, 28.43], [-1.41, 5.77, 26.47], [-0.83, 3.87, 26.11], [0.99, 3.17, 44.95], [-6.29, 5.41, 45.09], [-6.29, 5.42, 43.07], [0.99, 3.16, 42.75], [0.99, 3.19, 40.84], [-6.27, 5.34, 39.85], [-4.96, 6.68, 38.86], [-4.97, 6.71, 36.94], [-6.26, 5.28, 36.65], [-4.97, 6.71, 34.67], [-6.26, 5.28, 34.67], [-6.26, 5.28, 32.69], [-4.97, 6.71, 32.4], [-5.01, 6.7, 30.5], [-6.29, 5.38, 29.55], [1.01, 3.15, 28.39], [1.01, 3.08, 26.38], [-6.24, 5.13, 26.29], [-3.69, 8.13, 44.95], [-3.17, 6.24, 45.09], [-3.17, 6.25, 43.07], [-3.68, 8.12, 42.75], [-3.68, 8.15, 40.84], [-3.15, 6.17, 39.85], [-5.74, 3.37, 38.86], [-5.75, 3.4, 36.94], [-3.14, 6.11, 36.65], [-5.75, 3.4, 34.67], [-3.14, 6.11, 34.67], [-3.14, 6.1, 32.69], [-5.75, 3.4, 32.4], [-5.73, 3.32, 30.51], [-3.14, 6.17, 29.57], [-7.6, 4.04, 28.63], [-3.76, 8.11, 26.78], [-3.42, 6.3, 26.3]], "relaxed_positions_A": [[-3.89, 3.96, 6.76], [-1.95, 6.71, 6.75], [-1.94, 6.35, 8.6], [-1.95, 4.57, 8.61], [-3.9, 6.71, 8.63], [-3.89, 4.12, 10.63], [-1.95, 6.69, 10.61], [-1.95, 6.36, 12.54], [-1.95, 4.58, 12.54], [-3.9, 6.68, 12.54], [-3.9, 4.15, 14.49], [-1.95, 6.68, 14.49], [-1.95, 6.36, 16.43], [-1.95, 4.58, 16.43], [-3.9, 6.68, 16.43], [-3.9, 4.15, 18.38], [-1.95, 6.68, 18.38], [-1.95, 6.38, 20.33], [-1.92, 4.58, 20.35], [-3.86, 6.67, 20.32], [-4.02, 4.21, 22.31], [-1.78, 6.58, 22.32], [-1.68, 6.0, 24.35], [-1.5, 4.2, 24.28], [-3.45, 6.44, 24.43], [-3.89, 8.09, 6.76], [1.95, 2.58, 6.75], [1.95, 2.21, 8.6], [-5.85, 4.57, 8.61], [-0.0, 2.58, 8.63], [-3.89, 8.25, 10.63], [1.94, 2.56, 10.61], [1.95, 2.23, 12.54], [-5.84, 4.58, 12.54], [0.0, 2.54, 12.54], [0.0, 0.02, 14.49], [1.95, 2.54, 14.49], [1.95, 2.23, 16.43], [-5.84, 4.58, 16.43], [0.0, 2.54, 16.43], [0.0, 0.02, 18.38], [1.95, 2.54, 18.38], [1.99, 2.25, 20.36], [-5.81, 4.6, 20.4], [-0.02, 2.52, 20.39], [-7.62, 4.05, 22.58], [2.08, 2.63, 22.28], [1.55, 2.57, 24.18], [-5.94, 4.97, 24.45], [-0.14, 2.33, 23.68], [0.01, 3.96, 6.76], [-1.95, 2.58, 6.75], [-1.94, 2.21, 8.6], [1.94, 4.57, 8.61], [-3.9, 2.58, 8.63], [0.01, 4.12, 10.63], [-1.95, 2.56, 10.61], [-1.95, 2.23, 12.54], [1.95, 4.58, 12.54], [-3.9, 2.54, 12.54], [0.0, 4.15, 14.49], [-1.95, 2.54, 14.49], [-1.95, 2.23, 16.43], [1.95, 4.58, 16.43], [-3.9, 2.54, 16.43], [0.0, 4.15, 18.38], [-1.95, 2.54, 18.38], [-1.98, 2.22, 20.32], [1.89, 4.57, 20.29], [-3.92, 2.55, 20.22], [-0.03, 4.26, 21.99], [-2.25, 2.47, 22.23], [-2.01, 2.27, 24.13], [2.1, 4.53, 24.28], [-3.89, 2.81, 24.33], [-2.12, 2.35, 44.98], [2.29, 4.59, 45.12], [2.29, 4.59, 43.1], [-2.11, 2.33, 42.79], [-2.12, 2.36, 40.88], [2.31, 4.51, 39.89], [-0.28, 1.72, 38.89], [-0.29, 1.75, 36.98], [2.32, 4.45, 36.69], [-0.29, 1.74, 34.71], [2.32, 4.45, 34.71], [2.32, 4.45, 32.72], [-0.29, 1.74, 32.44], [-0.29, 1.76, 30.52], [2.27, 4.54, 29.52], [-2.11, 2.37, 28.45], [-2.07, 2.33, 26.44], [2.35, 4.53, 26.19], [-4.46, 4.82, 44.98], [-3.95, 2.93, 45.12], [-3.94, 2.94, 43.1], [-4.45, 4.81, 42.79], [-4.46, 4.84, 40.88], [-3.92, 2.86, 39.89], [-2.62, 4.2, 38.89], [-2.63, 4.23, 36.98], [-3.91, 2.8, 36.69], [-2.63, 4.22, 34.71], [-3.91, 2.8, 34.71], [-3.91, 2.79, 32.72], [-2.62, 4.22, 32.44], [-2.58, 4.19, 30.51], [-3.91, 2.83, 29.52], [-4.46, 4.84, 28.67], [-4.41, 4.77, 26.83], [-3.9, 3.06, 26.21], [-1.34, 5.65, 44.98], [-0.83, 3.76, 45.12], [-0.83, 3.76, 43.1], [-1.34, 5.64, 42.79], [-1.34, 5.66, 40.88], [-0.81, 3.68, 39.89], [0.5, 5.02, 38.89], [0.49, 5.06, 36.98], [-0.8, 3.63, 36.69], [0.49, 5.05, 34.71], [-0.8, 3.63, 34.71], [-0.8, 3.62, 32.72], [0.49, 5.05, 32.44], [0.5, 5.04, 30.49], [-0.81, 3.71, 29.41], [-1.38, 5.73, 28.46], [-1.4, 5.77, 26.48], [-0.81, 3.85, 26.11], [1.0, 3.17, 44.98], [-6.28, 5.41, 45.12], [-6.28, 5.42, 43.1], [1.0, 3.16, 42.79], [1.0, 3.18, 40.88], [-6.26, 5.34, 39.89], [-4.95, 6.68, 38.89], [-4.96, 6.71, 36.98], [-6.25, 5.28, 36.69], [-4.96, 6.7, 34.71], [-6.25, 5.28, 34.71], [-6.25, 5.27, 32.72], [-4.96, 6.7, 32.44], [-5.0, 6.69, 30.54], [-6.28, 5.39, 29.57], [1.02, 3.16, 28.42], [1.03, 3.06, 26.4], [-6.22, 5.12, 26.3], [-3.68, 8.13, 44.98], [-3.17, 6.24, 45.12], [-3.16, 6.24, 43.1], [-3.67, 8.12, 42.79], [-3.68, 8.14, 40.88], [-3.14, 6.16, 39.89], [-5.73, 3.37, 38.89], [-5.74, 3.4, 36.98], [-3.13, 6.11, 36.69], [-5.74, 3.4, 34.71], [-3.13, 6.11, 34.71], [-3.13, 6.1, 32.72], [-5.74, 3.4, 32.44], [-5.72, 3.3, 30.55], [-3.13, 6.16, 29.6], [-7.59, 4.05, 28.64], [-3.74, 8.11, 26.8], [-3.42, 6.3, 26.3]], "largest_force_eV_per_A": 0.025}, "notes_on_the_results": {"warnings": ["The crystals have begun to react or mix, and the values include that. These atoms have lost at least half of their shortest bonds to their own crystal, and are bonded to the other: 1 O of PbTiO₃ (from Ti to Al)."]}, "run_times": ["structure search with the learned potential PET-MAD and D3 (165 atoms): 710 s on 16 vCPUs (AMD EPYC).", "r²SCAN+rVV10 potentials and edges of a bulk crystal in our DFT code, 2 runs (5 to 18 atoms): 4 to 10 s each on 16 vCPUs (AMD EPYC).", "HSE06 band edges of a bulk crystal in our DFT code, 2 runs (5 to 18 atoms): 8 to 10 s each on 16 vCPUs (AMD EPYC).", "r²SCAN+rVV10 relaxation of a slab in our DFT code, 7 runs (75 to 165 atoms): 43 to 343 s each on 16 vCPUs (AMD EPYC, Intel Xeon).", "r²SCAN+rVV10 single point of a slab in our DFT code, 7 runs (75 to 165 atoms): 28 to 534 s each on 16 vCPUs (AMD EPYC, Intel Xeon)."]}